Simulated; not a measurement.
{"material": "P-62m Pd₂Si(0001) on F-43m BP(111)B", "family": "metals on semiconductors and insulators", "design": {"substrate": "BP", "film": "Pd2Si", "fit": 1}, "method": "One abrupt interface between two stoichiometric slabs in vacuum, at 0 K, with the film strained to the substrate. Indices are on the axes of each space group's standard setting. Each crystal was relaxed beforehand in r²SCAN+rVV10 in VASP. The learned potential PET-MAD ranked its faces and endings, and with D3 chose the arrangement, and but for magnetic metals and some other magnets set the film's thinning and inner displacements and each slab's far face, which DFT holds as they are. r²SCAN+rVV10 in our DFT code (PAW, 480 eV, dipole correction) relaxed up to 6 Å on each side of the interface, and the same atoms of each slab alone, for up to three pairs of endings. The values are those of the pair with the highest work of separation less the cost of its two cuts, which is the potential's less what the bare slabs gain in DFT. Band edges are those of the unstrained bulk crystals in HSE06, plus any spin–orbit shift from r²SCAN in VASP, lined up by the atoms' potentials in each slab's middle, and followed to the interface along any field there.", "check_against_measurements": {"summary": "The barriers were compared with published measurements on 249 pairs, whatever face was measured and with a pair's two barriers related by its measured gap, and were 0.45 eV off for electrons and 0.53 for holes (root mean square), with the largest misses on wide gaps. Their differences between two substrates under one metal beat predicting none, though for electrons only narrowly without the gaps of over 5 eV, but those between two metals on one substrate didn't: they were 0.44 eV off against 0.38, though 70% of those measured at 0.2 eV or more had the right sign. The works were compared with those of 62 pairs, mostly from liquid drops on ceramics or glass and then raised by 28% (the median by which the solid metals' calculated surface energies exceed their liquids' measured surface tensions), and were 0.76 J/m² too high on average, most of all on nitrides, SiC and diamond, and their differences were worse than predicting none (1.04 against 0.54 J/m²). The dipole is unchecked. Where two metals' barriers were calculated to differ by 0.65 eV or more, the measured difference was typically a third of that, so a ranking of metals is the calculation's, and may not hold in real contacts. The 25 electron barriers that were calculated at 0.6 eV or less, with 1.5 eV or more for holes, were 0.5 eV too low on average. About a fifth of the library was added after this comparison: most of its magnets, ordered alloys and semimetals, every crystal of over 24 atoms, and those with Pr, Nd or a noble gas. Eleven electron barriers with those metals, seven of them Cr's, were then 0.77 eV off, or 0.43 without Cr on BN, which was 2.2 eV too low. Three more were stopped unfinished.", "properties": {"electron barrier": {"bar": "missed, with an error in a change of substrate of 0.63 eV, against a bar of 0.40 and 1.31 for predicting no change", "least_change_taken_as_resolved": "0.65 eV"}, "hole barrier": {"bar": "missed, with an error in a change of substrate of 0.80 eV, against a bar of 0.40 and 1.71 for predicting no change", "least_change_taken_as_resolved": "0.8 eV"}}, "failed": {"a barrier's change between two metals on one substrate": "an error of 0.44 eV, against a bar of 0.40 and 0.38 for predicting no change", "work of separation": "an error in a change of 1.04 J/m², against a bar of 0.45 and 0.54 for predicting no change"}}, "known_limit": "Against measurements of liquid metals on crystals with a gap, this method's works of separation did worse than predicting no change. They are those of ideal, clean faces, and can be many times the measured ones, above all on diamond, SiC and nitrides. Our DFT code often warns that a k-mesh, which is shifted off Γ, lacks the crystal's symmetry. For 107 bulk crystals with that warning, the HSE06 gaps were within 0.1 eV of VASP's. Its effect on the slabs is untested.", "warnings": ["Nothing tests how far the two crystals would react in time, or whether this interface could be grown. Other faces, endings or oxygen contents can give very different values."], "caution": "Some of these results are doubtful; see the notes after them.", "substrate": {"formula": "BP", "space_group": "F-43m", "lattice_lengths_A": [4.527, 4.527, 4.527], "face": "(111)B", "cells_in_the_ending": 4, "outer_planes_before_relaxing": "B, P₄ at 2.0 Å, B₄ at 2.6 Å", "on_the_relaxed_bare_face": "each element's outermost atom lies at a depth of 0.0 Å for B and 0.6 Å for P", "hse06_gap_eV": 1.95, "r2scan_rvv10_gap_without_spin_orbit_coupling_eV": 1.38, "spin_orbit_coupling_included": false, "bare_ionisation_energy_eV": 5.72, "bare_electron_affinity_eV": 3.77}, "film": {"formula": "Pd2Si", "space_group": "P-62m", "lattice_lengths_A": [6.466, 6.466, 3.492], "face": "(0001)", "cells_in_the_ending": 1, "outer_planes_before_relaxing": "Pd₃Si₂, Pd₃Si at 1.7 Å", "on_the_relaxed_bare_face": "each element's outermost atom lies at a depth of 0.0 Å for Pd and 0.3 Å for Si", "note": "The lattice lengths are the unstrained crystal's, and the bare levels the strained film's.", "bare_work_function_eV": 4.54}, "fit": "1 cell of Pd₂Si(0001) on 4 of BP(111)B, with [11-20] along [10-1], in 35.5 Å² and 108 atoms; the film is strained by −1.0% and −1.0% in the plane and +1.8% along its normal", "values": {"electron_barrier_eV": 1.55, "hole_barrier_eV": 0.4, "work_of_separation_J_per_m2": 2.7, "shortest_distance_across_A": 2.16, "interface_dipole_eV": -0.79}, "standard_errors": {"work_of_separation_J_per_m2": 0.03, "electron_barrier_eV": 0.09, "hole_barrier_eV": 0.09, "interface_dipole_eV": 0.08, "shortest_distance_across_A": 0.04}, "definitions": {"electron_barrier_eV": "The substrate's conduction edge less the Fermi level.", "hole_barrier_eV": "The Fermi level less the substrate's valence edge.", "work_of_separation_J_per_m2": "The energy to part the interface into two relaxed slabs, with the film still strained.", "shortest_distance_across_A": "The shortest distance between an atom of the substrate and one of the film.", "interface_dipole_eV": "How far joining raises the film's levels against the substrate's, from where a common vacuum level puts them.", "standard_errors": "Rough allowances for tied endings, a field in a slab, charge in r²SCAN's bands or a semimetal's gap on the k-mesh. They aren't statistical, and leave out the method's own error."}, "search": ["the learned potential PET-MAD, with D3's dispersion, relaxed 32 placings of 4 pairs of endings, and has a work of separation of 2.81 J/m² for this one", "BP(111)B is made neutral by a partly filled outer plane, and ends, before relaxing and in 4 cells of its face, in B, P₄ at 2.0 Å, B₄ at 2.6 Å", "Pd₂Si ends, before relaxing and in one cell of its face, in Pd₃Si₂, Pd₃Si at 1.7 Å"], "other_endings": ["in the same DFT with Pd₂Si ending in Pd₃Si, Pd₃Si₂ at 1.7 Å, which ranks 0.06 J/m² behind: electron barrier 1.65 eV, hole barrier 0.30 eV, dipole −0.76 eV and work of separation 2.65 J/m², with a bare work function of 4.66 eV for Pd₂Si and Pd–B nearest across (its joined cell's furthest atom, of B, moved 0.70 Å; less sure, for a field in a slab, states deep in a bare slab's gap and a rearranged bare slab)", "in the same DFT with BP ending in P₃, B₄ at 0.7 Å, P₄ at 2.6 Å, which ranks 0.52 J/m² behind: electron barrier 1.31 eV, hole barrier 0.64 eV, dipole −1.26 eV and work of separation 2.16 J/m², with a bare ionisation energy of 6.45 eV for BP and Pd–P nearest across (its joined cell's furthest atom, of B, moved 0.77 Å; less sure, for a field in a slab and states deep in a bare slab's gap)", "another pair of endings ties with the first, in this ranking or in the potential's alone, so its values could have come first"], "bonding": "shortest distance across 2.16 Å (Si–B, the film's atom first); contacts within 1.17 times their covalent radii and 0.7 Å of both atoms' shortest: Si–B 5.6 per nm² at 2.16–2.18 Å, Pd–B 11.3 per nm² at 2.20–2.42 Å, Si–P 2.8 per nm² at 2.38 Å, Pd–P 5.6 per nm² at 2.39–2.44 Å", "structure": {"cell_A": [[6.402, 0.0, 0.0], [-3.201, 5.544, 0.0], [0.0, 0.0, 50.4]], "symbols": "B B B P P P P B B B B P P P P B B B B P P P P B B B B P P P P B B B B P P P P B B B B P P P P B B B B P P P P B B B B P P P P B B B B P P P P B Pd Pd Pd Si Pd Pd Pd Si Si Pd Pd Pd Si Pd Pd Pd Si Si Pd Pd Pd Si Pd Pd Pd Si Si Pd Pd Pd Si Pd Pd Pd Si Si", "substrate_atoms": 72, "positions_from_the_learned_potential_A": [[-1.55, 2.75, 7.21], [0.0, 0.06, 7.21], [1.55, 2.75, 7.21], [1.67, 0.9, 7.39], [-0.0, 3.78, 7.39], [4.74, 0.89, 7.39], [3.2, 3.7, 7.44], [0.0, 3.71, 9.43], [1.61, 0.92, 9.43], [3.2, 3.7, 9.49], [4.8, 0.92, 9.43], [3.2, 1.84, 10.09], [1.6, 4.63, 10.09], [0.0, 1.85, 10.08], [-1.59, 4.62, 10.09], [1.6, 4.62, 12.05], [3.2, 1.85, 12.05], [-1.6, 4.62, 12.05], [0.0, 1.85, 12.05], [-1.6, 2.77, 12.7], [-0.0, 0.0, 12.7], [1.6, 2.77, 12.7], [3.2, 0.0, 12.7], [0.0, 0.0, 14.66], [4.8, 2.77, 14.66], [3.2, 0.0, 14.66], [1.6, 2.77, 14.66], [0.0, 3.7, 15.32], [1.6, 0.92, 15.32], [3.2, 3.7, 15.32], [4.8, 0.92, 15.32], [1.6, 0.92, 17.28], [-0.0, 3.7, 17.28], [4.8, 0.92, 17.28], [3.2, 3.7, 17.28], [1.6, 4.62, 17.93], [3.2, 1.85, 17.93], [-1.6, 4.62, 17.93], [0.0, 1.85, 17.93], [3.2, 1.85, 19.89], [1.6, 4.62, 19.89], [-0.0, 1.85, 19.89], [-1.6, 4.62, 19.89], [0.0, 0.0, 20.54], [4.8, 2.77, 20.54], [3.2, 0.0, 20.54], [1.6, 2.77, 20.54], [-1.6, 2.77, 22.5], [-0.0, 0.0, 22.5], [1.6, 2.77, 22.5], [3.2, 0.0, 22.5], [1.6, 0.92, 23.16], [-0.0, 3.7, 23.16], [4.8, 0.92, 23.16], [3.2, 3.7, 23.16], [-0.01, 3.7, 25.11], [1.6, 0.92, 25.12], [3.2, 3.69, 25.12], [4.79, 0.91, 25.11], [3.2, 1.84, 25.79], [1.6, 4.61, 25.77], [-0.02, 1.85, 25.73], [-1.6, 4.63, 25.78], [1.6, 4.61, 27.73], [3.2, 1.82, 27.79], [-1.6, 4.64, 27.76], [-0.03, 1.84, 27.64], [-1.59, 2.79, 28.37], [-0.01, 0.03, 28.41], [1.55, 2.74, 28.33], [0.02, 5.51, 28.45], [1.15, 2.57, 30.2], [-1.65, 4.8, 43.05], [1.07, 2.69, 43.05], [4.28, 1.39, 43.06], [2.3, 4.81, 43.19], [0.6, 4.81, 41.37], [-0.05, 0.73, 41.37], [3.15, 3.33, 41.37], [-0.9, 2.96, 41.55], [2.3, 1.11, 41.58], [-1.56, 4.8, 39.61], [1.02, 2.61, 39.61], [4.23, 1.46, 39.61], [2.3, 4.8, 39.63], [0.62, 4.8, 37.87], [-0.06, 0.72, 37.87], [3.14, 3.35, 37.87], [-0.9, 2.96, 37.87], [2.3, 1.11, 37.87], [-1.56, 4.8, 36.1], [1.02, 2.61, 36.1], [4.24, 1.46, 36.1], [2.3, 4.8, 36.1], [0.62, 4.85, 34.34], [-0.04, 0.7, 34.34], [3.11, 3.33, 34.31], [-0.9, 2.96, 34.42], [2.29, 1.11, 34.31], [-1.55, 4.71, 32.59], [0.87, 2.68, 32.6], [4.39, 1.51, 32.51], [2.27, 4.84, 32.56], [0.59, 4.84, 30.71], [0.02, 0.64, 30.71], [3.08, 3.36, 30.93], [-0.95, 2.91, 30.63], [2.33, 1.06, 31.19]], "relaxed_positions_A": [[-1.55, 2.75, 7.21], [0.0, 0.06, 7.21], [1.55, 2.75, 7.21], [1.67, 0.9, 7.39], [-0.0, 3.78, 7.39], [4.74, 0.89, 7.39], [3.2, 3.7, 7.44], [0.0, 3.71, 9.43], [1.61, 0.92, 9.43], [3.2, 3.7, 9.49], [4.8, 0.92, 9.43], [3.2, 1.84, 10.09], [1.6, 4.63, 10.09], [0.0, 1.85, 10.08], [-1.59, 4.62, 10.09], [1.6, 4.62, 12.05], [3.2, 1.85, 12.05], [-1.6, 4.62, 12.05], [0.0, 1.85, 12.05], [-1.6, 2.77, 12.7], [0.0, 0.0, 12.7], [1.6, 2.77, 12.7], [3.2, 0.0, 12.7], [0.0, 0.0, 14.66], [4.8, 2.77, 14.66], [3.2, 0.0, 14.66], [1.6, 2.77, 14.66], [0.0, 3.7, 15.32], [1.6, 0.92, 15.32], [3.2, 3.7, 15.32], [4.8, 0.92, 15.32], [1.6, 0.92, 17.28], [0.0, 3.7, 17.28], [4.8, 0.92, 17.28], [3.2, 3.7, 17.28], [1.6, 4.62, 17.93], [3.2, 1.85, 17.93], [-1.6, 4.62, 17.93], [0.0, 1.85, 17.93], [3.2, 1.85, 19.89], [1.6, 4.62, 19.89], [0.0, 1.85, 19.89], [-1.6, 4.62, 19.89], [0.0, 0.0, 20.54], [4.8, 2.77, 20.54], [3.2, 0.0, 20.54], [1.6, 2.77, 20.54], [-1.6, 2.77, 22.5], [0.0, 0.0, 22.5], [1.6, 2.77, 22.5], [3.2, 0.0, 22.5], [1.6, 0.92, 23.16], [0.0, 3.7, 23.16], [4.8, 0.92, 23.16], [3.2, 3.7, 23.16], [0.0, 3.7, 25.11], [1.6, 0.92, 25.12], [3.21, 3.69, 25.13], [4.8, 0.91, 25.11], [3.21, 1.84, 25.8], [1.61, 4.61, 25.77], [-0.01, 1.84, 25.73], [-1.59, 4.63, 25.79], [1.62, 4.61, 27.73], [3.21, 1.82, 27.8], [-1.59, 4.64, 27.77], [-0.02, 1.83, 27.66], [-1.59, 2.79, 28.38], [0.0, 0.01, 28.42], [1.56, 2.74, 28.34], [0.04, 5.5, 28.45], [1.14, 2.6, 30.24], [-1.67, 4.82, 43.12], [1.05, 2.71, 43.12], [4.27, 1.41, 43.12], [2.28, 4.83, 43.25], [0.58, 4.83, 41.44], [-0.06, 0.76, 41.44], [3.13, 3.36, 41.44], [-0.92, 2.98, 41.62], [2.28, 1.13, 41.65], [-1.58, 4.83, 39.68], [1.01, 2.63, 39.68], [4.21, 1.49, 39.68], [2.28, 4.83, 39.7], [0.6, 4.83, 37.94], [-0.08, 0.74, 37.94], [3.12, 3.37, 37.94], [-0.92, 2.98, 37.94], [2.28, 1.13, 37.94], [-1.58, 4.82, 36.16], [1.01, 2.64, 36.16], [4.22, 1.49, 36.16], [2.28, 4.83, 36.16], [0.61, 4.87, 34.39], [-0.06, 0.73, 34.41], [3.09, 3.34, 34.37], [-0.93, 2.99, 34.48], [2.28, 1.13, 34.45], [-1.59, 4.76, 32.65], [0.84, 2.71, 32.63], [4.39, 1.54, 32.55], [2.26, 4.87, 32.59], [0.52, 4.88, 30.76], [0.0, 0.66, 30.72], [3.06, 3.39, 30.96], [-0.97, 2.94, 30.67], [2.3, 1.11, 31.3]], "largest_force_eV_per_A": 0.012}, "notes_on_the_results": {"warnings": ["The slab of BP carries a field, by which its levels are put 0.52 eV higher at the interface than in its middle. The values are less sure for that.", "Alone, the slab of BP has states deep in its gap, as a face that isn't fully reconstructed does. Its bare levels, the dipole and the work may therefore be far from a real surface's, and so may the line-up where the crystals hardly bond.", "Alone, the slab of BP has rearranged, moving an atom of B by 2.2 Å. Its bare levels are that slab's, and the work is measured against it."]}, "run_times": ["structure search with the learned potential PET-MAD and D3 (108 atoms): 328 s on 16 vCPUs (AMD EPYC).", "r²SCAN+rVV10 potentials and edges of a bulk crystal in our DFT code (2 atoms): 6 s on 16 vCPUs (Intel Xeon).", "HSE06 band edges of a bulk crystal in our DFT code (2 atoms): 7 s on 16 vCPUs (Intel Xeon).", "r²SCAN+rVV10 relaxation of a slab in our DFT code, 7 runs (36 to 108 atoms): 52 to 428 s each on 16 vCPUs (AMD EPYC, Intel Xeon).", "r²SCAN+rVV10 single point of a slab in our DFT code, 7 runs (36 to 108 atoms): 33 to 210 s each on 16 vCPUs (AMD EPYC, Intel Xeon)."]}